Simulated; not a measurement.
{"property": "energy of slip along a plane", "host": "Nb", "host_structure": "bcc", "slip": "slip by 1/2[1 1 -1] on (1 1 2)", "series": ["The slip by 1/2[1 1 -1] on (1 1 2) in bcc crystals", "Slip in bcc Nb"], "definition": "It's the generalised stacking-fault energy: the excess over the perfect crystal, for each unit of area, as the crystal above a plane slips on that below. Its highest value is the unstable fault energy, and isn't a dislocation's Peierls barrier. On the straight path the atoms and the cell relax only along the normal. No atom relaxes along the vector, and the plane keeps its smallest cell, so a lower route may exist.", "method": "r²SCAN, with plane waves and PAW, in a leaning periodic cell of 16 atoms with no vacuum, and one slip plane in its 22 Å. The learned potential PET-MAD mapped 121 shifts, up to 1.0 Å to either side of the straight path. It found no route over 4% lower, and r²SCAN's top fell by under 2% when it was shaken and freed sideways. The plane waves faded out smoothly about a cutoff of 330 eV, with Gaussian smearing of 0.2 eV, and energies are taken to zero width. It was relaxed on 16×10×2 k-points, and its energy is on 30×19×4. The DFT code's search for lower electronic states ran on each final structure, and included magnetic ones. PBEsol, RPBE and LDA repeated the highest points as single points on r²SCAN's structures, at 300, 300 and 300 eV. The structures were scaled by 0.991 for PBEsol, 1.008 for RPBE and 0.983 for LDA, which brings the pure host to that functional's own volume. There is no spin–orbit coupling, and no vibration or temperature. Neighbours are listed out to 3.49 Å, or to 1.22 times the nearest one's distance if that is more.", "known_errors": "The energy of slip hasn't been checked against measurements. Cells half as long again moved six curves' tops by 0.3% on average. A search on a wider grid, with about four times the points, found no lower unbroken path for any of 20 curves drawn at random.", "geometry_r2SCAN": {"vector_in_the_printed_cells_ang": [-2.861, 0.0, 0.0], "its_length_ang": 2.861, "gap_between_the_atomic_planes_ang": 1.349}, "straight_path": {"highest_energy_mJ_per_m2": {"r2SCAN": 791, "PBEsol": 833, "RPBE": 746, "LDA": 851}, "agreement": "The methods agree on the sign. They span 105, or 13% of their mean size.", "its_share_of_the_vector": 0.47, "steepest_slope_r2SCAN_GPa": 10.4, "curve_r2SCAN": {"share_of_the_vector": [0.1, 0.2, 0.3, 0.4, 0.47, 0.5, 0.6, 0.7, 0.8, 0.9], "energy_mJ_per_m2": [108, 373, 626, 762, 791, 784, 707, 555, 332, 102], "restoring_stress_GPa": [7.48, 10.4, 7.07, 2.93, -0.12, -1.15, -3.92, -6.78, -9.05, -6.86], "expansion_along_the_normal_ang": [0.04, 0.1, 0.13, 0.13, 0.12, 0.12, 0.09, 0.06, 0.02, -0.01], "shortest_distance_across_the_plane_ang": ["Nb–Nb 2.80", "Nb–Nb 2.77", "Nb–Nb 2.77", "Nb–Nb 2.78", "Nb–Nb 2.81", "Nb–Nb 2.83", "Nb–Nb 2.83", "Nb–Nb 2.80", "Nb–Nb 2.78", "Nb–Nb 2.79"]}, "at_the_highest_point_r2SCAN": {"on_the_coarser_mesh_mJ_per_m2": 782, "nearest_inequivalent_atoms": [{"element": "Nb", "height_ang": -4.79, "neighbours_ang": "3 Nb at 2.855, 4 Nb at 2.861, 1 Nb at 2.871, 3 Nb at 3.299, 2 Nb at 3.304, 1 Nb at 3.312", "bader_charge_e": 0.0}, {"element": "Nb", "height_ang": -3.44, "neighbours_ang": "1 Nb at 2.842, 1 Nb at 2.851, 6 Nb at 2.863, 1 Nb at 3.287, 1 Nb at 3.295, 4 Nb at 3.305", "bader_charge_e": 0.04}, {"element": "Nb", "height_ang": -2.08, "neighbours_ang": "2 Nb at 2.848, 4 Nb at 2.863, 1 Nb at 2.871, 1 Nb at 2.894, 2 Nb at 3.292, 2 Nb at 3.307, 1 Nb at 3.312", "bader_charge_e": 0.02}, {"element": "Nb", "height_ang": -0.76, "neighbours_ang": "2 Nb at 2.814, 1 Nb at 2.842, 2 Nb at 2.848, 2 Nb at 2.861, 1 Nb at 2.894, 1 Nb at 3.287, 2 Nb at 3.292", "bader_charge_e": -0.06}], "cell_ang": [[2.861, 0.0, 0.0], [0.0, 4.672, 0.0], [-0.391, 0.0, 21.703]], "atoms_ang": ["Nb 0.954 2.336 0.612", "Nb 1.907 0.000 1.960", "Nb 0.000 2.336 3.311", "Nb 0.954 0.000 4.666", "Nb 1.907 2.336 6.003", "Nb 0.000 0.000 7.353", "Nb 0.954 2.336 8.711", "Nb 1.907 0.000 10.030", "Nb 1.516 2.336 11.549", "Nb 2.470 0.000 12.869", "Nb 0.563 2.336 14.226", "Nb 1.516 0.000 15.577", "Nb 2.470 2.336 16.913", "Nb 0.563 0.000 18.268", "Nb 1.516 2.336 19.620", "Nb 2.470 0.000 20.968"]}}, "perfect_crystal_r2SCAN": {"space_group": "Im-3m (229)", "unstrained_cell_to_which_the_indices_refer": {"a_ang": 3.304, "b_ang": 3.304, "c_ang": 3.304, "alpha": 90.0, "beta": 90.0, "gamma": 90.0}, "bulk_modulus_at_fixed_shape_and_sites_GPa": 174, "atoms": [{"element": "Nb", "neighbours_ang": "8 Nb at 2.861, 6 Nb at 3.304", "bader_charge_e": 0.0}]}, "run_times": ["r²SCAN relaxation of the perfect crystal, in the DFT code (1 atoms): 10 s on 8 vCPUs (AMD EPYC).", "a search of paths of slip on the learned potential PET-MAD (10 atoms): 20 s on 16 vCPUs (AMD EPYC).", "r²SCAN single points of the perfect crystal, in the DFT code (16 atoms): 435 s on 8 vCPUs (Intel Xeon).", "r²SCAN relaxations and single points along a slip, in the DFT code, 3 runs (16 atoms): 197 to 1,304 s each on 16 vCPUs (AMD EPYC).", "PBEsol search for the perfect crystal's volume, in the DFT code (1 atoms): 4 s on 8 vCPUs (AMD EPYC).", "PBEsol single points on r²SCAN's structures, in the DFT code (16 atoms): 372 s on 16 vCPUs (AMD EPYC).", "RPBE search for the perfect crystal's volume, in the DFT code (1 atoms): 4 s on 8 vCPUs (AMD EPYC).", "RPBE single points on r²SCAN's structures, in the DFT code (16 atoms): 302 s on 16 vCPUs (AMD EPYC 9755).", "LDA search for the perfect crystal's volume, in the DFT code (1 atoms): 4 s on 8 vCPUs (AMD EPYC).", "LDA single points on r²SCAN's structures, in the DFT code (16 atoms): 219 s on 16 vCPUs (Intel Xeon 6975P-C)."]}